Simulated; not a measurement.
{"series": "Nb clusters on Si(100)-(2×1), with one H on each dimer atom", "what_changes": "the number of atoms", "about": "These values are gathered from the members' own records, and the series may have further members that aren't given here. A pair of members is compared in the methods that have both. The methods disagree on it if two put it in opposite orders, each by more than any stated margin, and it's otherwise too close to tell if one is within that margin. Signs are counted likewise. A percentage is null where the mean size is within the margin. Agreement between methods doesn't show that they're right.", "quantities": [{"quantity": "energy per atom over the bulk metal, in eV", "methods_and_checks": ["Slab DFT in our DFT code, on the lowest flat and heaped clusters that a search with learned potentials and DFT found. Each semilocal method relaxed those, and any hybrid's or VASP's values are single points. A positive binding is a gain. One that breaks or much stretches a bond of the slab counts as reacted, and is used only where no other was found, or where most clusters react. A cluster is heaped if an atom sits on top of others, or stands over 1.2 Å above one and clearly further from the slab, so an upright one counts. Any other is called flat, and can be tilted, puckered or even three-dimensional. Either may be a saddle. This method missed our own marks against measurements. In r²SCAN+rVV10, dimers' binding on metals had a median error of 47% (0.09 eV; always guessing the measured median gives 34%), too strong in 6 of 14, with the right sign in 10 of 11 changes over 0.1 eV. Lone atoms' binding, nearly all on metals, had a median error of 26% (0.53 eV; always guessing the measured median gives 15%), too strong in 21 of 26, with the right sign in 48 of 62 changes over 0.1 eV. Whether the flat cluster of six is the lower gave the observed wetting in 50 of 59 pairs, and wrongly said 'wets' in 9 and 'does not wet' in 0, while guessing that metals alone are wetted gets 50. No nitride, silica or passivated face was among these. The search can miss a form's lowest cluster, and the slab, its mesh or a sheet's cell can be too small. A search of twice the effort from another seed, on 25 random pairs whose surface mostly stays intact, ended over 0.1 eV lower for 8 of 129 structures and as much higher for 1 (by at most 1.2 eV, or 11% of that one's binding against free atoms). It found 6 forms that the first hadn't, and missed 3. With a denser mesh (and a metal one layer thicker) or a wider sheet, the binding per atom of 12 clusters of four against free atoms moved by at most 0.09 eV (2%). Heaped less flat moved by at most 0.11 eV (10% of its mean size), but for one case whose new search missed the lowest heap, by 2.0 eV."], "members": [{"member": "2 atoms", "note": "The cluster that the energies use lies wholly beneath the slab's top layer, so they say nothing of how the metal binds to this surface or wets it. The surface reacts, and a lower structure may well have been missed.", "r²SCAN+rVV10": 2.06, "PBEsol": 1.78, "rev-vdW-DF2": 2.14}, {"member": "3 atoms", "note": "The surface reacts, and a lower structure may well have been missed.", "r²SCAN+rVV10": 1.47, "PBEsol": 1.27, "rev-vdW-DF2": 1.49}], "agreement": {"margin": 0.04, "all methods": {"on_each_member's_sign": {"agree": 2, "disagree": 0}, "on_each_pair's_order": {"agree": 1, "disagree": 0}}, "PBEsol against r²SCAN+rVV10": {"on_each_member's_sign": {"agree": 2, "disagree": 0}, "on_each_pair's_order": {"agree": 1, "disagree": 0}, "mean_difference": -0.24, "mean_absolute_difference_as_percent_of_the_mean_size": 13.6, "mean_absolute_difference_in_changes_between_members_as_percent_of_their_mean_size": 13.6}, "rev-vdW-DF2 against r²SCAN+rVV10": {"on_each_member's_sign": {"agree": 2, "disagree": 0}, "on_each_pair's_order": {"agree": 1, "disagree": 0}, "mean_difference": 0.05, "mean_absolute_difference_as_percent_of_the_mean_size": 2.8, "mean_absolute_difference_in_changes_between_members_as_percent_of_their_mean_size": 10.2}}}]}